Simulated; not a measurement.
{"formula": "Li2ZnH4", "space_group": "Pnma", "property": "band gap", "method": {"name": "HSE06, without phonons or spin–orbit coupling, but for the values that name the coupling", "program": "dft", "known_error": "In our tests on crystals other than halides to which it gave 4 to 6 eV, HSE06 missed 14 measured band gaps by 0.4 eV on average, nearly always too narrow, and 28 edges of absorption by as much, either way."}, "notes": ["HSE06's band edges were sought on its k-mesh, at points where the ground state's bands lie at or near their edges, and where its own levels pointed to a narrower gap. So a place that symmetry doesn't fix is usually taken from those bands, and is only rough.", "Coordinates of k are in the reciprocal axes of the conventional cell."], "values": {"band_gap_eV": 4.41, "gap_type": "indirect", "valence_top_at": "near k = (0.44, 0.4, 0)", "conduction_bottom_at": "near k = (0, 0, 0.44)", "least_direct_gap_eV": 4.89, "least_direct_gap_at": "near k = (0, 0, 0.33)", "band_gap_with_spin_orbit_eV": 4.4}, "structure": {"cell": {"a": 9.915, "b": 5.861, "c": 4.588}, "sites": [["Li", "4a", 0, 0, 0], ["Li", "4c", 0.2171, 0.25, 0.491], ["Zn", "4c", 0.4043, 0.25, 0.9261], ["H", "4c", 0.0554, 0.25, 0.7378], ["H", "4c", 0.4065, 0.25, 0.2756], ["H", "8d", 0.1654, 0.5278, 0.2636]], "relaxed_in": "r²SCAN", "starting_structure": "a guess, made by putting other elements into another crystal's structure, and relaxing or resizing it with learned potentials"}, "ground_state": {"method": "r²SCAN", "program": "dft", "energy_above_hull_meV_per_atom": 0, "band_gap_eV": 3.81, "magnetic_order": "none"}, "notes_on_the_results": {"notes": ["The gap with spin–orbit coupling is HSE06's, less the 0.01 eV that the coupling takes from the gap in r²SCAN on this structure."]}, "run_times": {"this_property": ["HSE06 single point with band energies (28 atoms, 24 k-points, bands at 6 k-points): 13 s on 16 vCPUs (AMD EPYC).", "r²SCAN+SOC single point with band energies (28 atoms, 36 k-points, with a search for the band edges over many further k-points): 8 s on 16 vCPUs (AMD EPYC).", "Together these used 5.6 vCPU-minutes.", "Of these, the runs added for a study of the band edges with spin–orbit coupling (methods run: r²SCAN+SOC) used 2.1 vCPU-minutes.", "A calculation may also rest on runs that weren't added for it."]}}